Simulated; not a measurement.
{"series": "Local modes of N on a site of Ge paired with another defect, in germanium", "what_changes": "the partner, with the pair's charge", "about": "These values are gathered from the members' own records, and the series may have further members that aren't given here. A pair of members is compared in the methods that have both. The methods disagree on it if two put it in opposite orders, each by more than any stated margin, and it's otherwise too close to tell if one is within that margin. Signs are counted likewise. A percentage is null where the mean size is within the margin. Agreement between methods doesn't show that they're right.", "quantities": [{"quantity": "the harmonic wavenumber of the highest local vibrational mode of the defect's light atoms and their neighbours, in cm⁻¹", "methods_and_checks": ["Plane-wave PAW DFT in VASP, by finite displacements, in cells of 64 to 224 sites. Each method relaxes the defect itself, on one fixed lattice. A mode counts as local only outside the host's phonon bands, so a defect with none may still vibrate faster than one whose mode lies in a gap between them. Another method's value is for the mode that is highest in r²SCAN, though it may not be that method's own highest. It's r²SCAN's value times their ratio, which may be from a smaller cell or fewer k-points. A small v is a vacancy. For modes of heavier atoms, r²SCAN passed a check against 45 measured lines in semiconductors, with none in an oxide. It found no mode for one. Its harmonic values of the rest were 2.0% off on average and 9% at worst, and its changes between defects in one host were 8% off, with the right sign in 269 of the 270 that were over 3%. HSE06 was about 2% off, and PBEsol and RPBE 3 to 4% too low."], "members": [{"member": "N_Ge–v_Ge(-3)", "note": "In r²SCAN it lies 83% above the host's phonon bands. The light atom with the largest share is N (92%), which is nearest to Ge at 1.96 Å and Ge at 1.96 Å. A small gap between its levels may soften it.", "r²SCAN": 543.0, "HSE06": 562.0, "PBEsol": 528.0, "RPBE": 519.0}, {"member": "C_Ge–N_Ge(-3)", "note": "In r²SCAN it lies 459% above the host's phonon bands. The light atom with the largest share is N (51%), which is nearest to C at 1.24 Å and Ge at 1.86 Å.", "r²SCAN": 1660.0, "HSE06": 1694.0, "PBEsol": 1625.0, "RPBE": 1600.0}, {"member": "N_Ge–N_Ge(0)", "note": "In r²SCAN it lies 90% above the host's phonon bands. The light atom with the largest share is N (53%), which is nearest to Ge at 1.95 Å and Ge at 1.95 Å. A small gap between its levels may soften it.", "r²SCAN": 563.0, "HSE06": 576.0, "PBEsol": 551.0, "RPBE": 548.0}, {"member": "Al_Ge–N_Ge(-2)", "note": "In r²SCAN it lies 123% above the host's phonon bands. The light atom with the largest share is N (79%), which is nearest to Al at 1.89 Å and Ge at 1.92 Å.", "r²SCAN": 662.0, "HSE06": 667.0, "RPBE": 619.0}, {"member": "Al_Ge–N_Ge(0)", "note": "In r²SCAN it lies 68% above the host's phonon bands. The light atom with the largest share is N (81%), which is nearest to Al at 2.02 Å and Ge at 2.13 Å.", "r²SCAN": 499.0, "HSE06": 497.0, "PBEsol": 496.0, "RPBE": 506.0}, {"member": "N_Ge–Si_Ge(+1)", "note": "In r²SCAN it lies 65% above the host's phonon bands. The light atom with the largest share is N (75%), which is nearest to Si at 1.91 Å and Ge at 2.20 Å.", "r²SCAN": 491.0, "HSE06": 500.0, "PBEsol": 486.0, "RPBE": 498.0}, {"member": "N_Ge–Si_Ge(-1)", "note": "In r²SCAN it lies 136% above the host's phonon bands. The light atom with the largest share is N (75%), which is nearest to Si at 1.78 Å and Ge at 1.98 Å.", "r²SCAN": 701.0, "HSE06": 714.0}, {"member": "N_Ge–Si_Ge(0)", "note": "In r²SCAN it lies 125% above the host's phonon bands. The light atom with the largest share is N (75%), which is nearest to Si at 1.80 Å and Ge at 2.00 Å.", "r²SCAN": 668.0, "HSE06": 681.0}, {"member": "N_Ge–P_Ge(0)", "note": "In r²SCAN it lies 94% above the host's phonon bands. The light atom with the largest share is N (92%), which is nearest to Ge at 1.94 Å and Ge at 1.94 Å.", "r²SCAN": 577.0, "HSE06": 594.0, "PBEsol": 563.0, "RPBE": 558.0}, {"member": "N_Ge–S_Ge(+1)", "note": "In r²SCAN it lies 93% above the host's phonon bands. The light atom with the largest share is N (92%), which is nearest to Ge at 1.94 Å and Ge at 1.94 Å.", "r²SCAN": 573.0, "HSE06": 590.0, "PBEsol": 562.0, "RPBE": 556.0}, {"member": "Ga_Ge–N_Ge(0)", "note": "In r²SCAN it lies 39% above the host's phonon bands. The light atom with the largest share is N (92%), which is nearest to Ge at 2.10 Å and Ge at 2.10 Å.", "r²SCAN": 414.0, "HSE06": 438.0, "PBEsol": 402.0, "RPBE": 410.0}, {"member": "As_Ge–N_Ge(0)", "note": "In r²SCAN it lies 93% above the host's phonon bands. The light atom with the largest share is N (92%), which is nearest to Ge at 1.94 Å and Ge at 1.94 Å.", "r²SCAN": 573.0, "HSE06": 589.0, "PBEsol": 556.0, "RPBE": 551.0}, {"member": "In_Ge–N_Ge(0)", "note": "In r²SCAN it lies 45% above the host's phonon bands. The light atom with the largest share is N (92%), which is nearest to Ge at 2.07 Å and Ge at 2.07 Å.", "r²SCAN": 431.0, "HSE06": 452.0, "PBEsol": 418.0, "RPBE": 424.0}, {"member": "N_Ge–Sn_Ge(+1)", "note": "In r²SCAN it lies 41% above the host's phonon bands. The light atom with the largest share is N (92%), which is nearest to Ge at 2.11 Å and Ge at 2.11 Å.", "r²SCAN": 418.0, "HSE06": 434.0, "PBEsol": 409.0, "RPBE": 412.0}, {"member": "N_Ge–Sn_Ge(-1)", "note": "In r²SCAN it lies 111% above the host's phonon bands. The light atom with the largest share is N (92%), which is nearest to Ge at 1.91 Å and Ge at 1.91 Å. Its form may be metastable in r²SCAN.", "r²SCAN": 626.0, "HSE06": 652.0, "PBEsol": 609.0, "RPBE": 603.0}, {"member": "N_Ge–Sn_Ge(0)", "note": "In r²SCAN it lies 37% above the host's phonon bands. The light atom with the largest share is N (92%), which is nearest to Ge at 2.11 Å and Ge at 2.11 Å.", "r²SCAN": 406.0, "HSE06": 413.0, "PBEsol": 392.0, "RPBE": 399.0}, {"member": "N_Ge–Sb_Ge(0)", "note": "In r²SCAN it lies 90% above the host's phonon bands. The light atom with the largest share is N (92%), which is nearest to Ge at 1.95 Å and Ge at 1.95 Å.", "r²SCAN": 565.0, "HSE06": 584.0, "PBEsol": 545.0, "RPBE": 544.0}, {"member": "Bi_Ge–N_Ge(0)", "note": "In r²SCAN it lies 85% above the host's phonon bands. The light atom with the largest share is N (92%), which is nearest to Ge at 1.96 Å and Ge at 1.96 Å.", "r²SCAN": 549.0, "HSE06": 571.0, "PBEsol": 527.0, "RPBE": 526.0}], "agreement": {"margin": 10.0, "all methods": {"on_each_member's_sign": {"agree": 18, "disagree": 0}, "on_each_pair's_order": {"agree": 136, "disagree": 0, "too_close_to_tell": 17}}, "HSE06 against r²SCAN": {"on_each_member's_sign": {"agree": 18, "disagree": 0}, "on_each_pair's_order": {"agree": 138, "disagree": 0, "too_close_to_tell": 15}, "mean_difference": 16.1, "mean_absolute_difference_as_percent_of_the_mean_size": 2.7, "mean_absolute_difference_in_changes_between_members_as_percent_of_their_mean_size": 4.3}, "RPBE against r²SCAN": {"on_each_member's_sign": {"agree": 16, "disagree": 0}, "on_each_pair's_order": {"agree": 107, "disagree": 0, "too_close_to_tell": 13}, "mean_difference": -17.3, "mean_absolute_difference_as_percent_of_the_mean_size": 3.2, "mean_absolute_difference_in_changes_between_members_as_percent_of_their_mean_size": 8.4}, "PBEsol against r²SCAN": {"on_each_member's_sign": {"agree": 15, "disagree": 0}, "on_each_pair's_order": {"agree": 92, "disagree": 0, "too_close_to_tell": 13}, "mean_difference": -14.6, "mean_absolute_difference_as_percent_of_the_mean_size": 2.5, "mean_absolute_difference_in_changes_between_members_as_percent_of_their_mean_size": 3.6}}}]}